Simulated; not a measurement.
{"subject": "a clean grain boundary", "material": "TaC (rock salt)", "boundary": "Σ51 (551)[1-10] symmetric tilt boundary", "method": "Plane-wave PAW DFT in our DFT code, at 0 K, without vibrations or spin–orbit coupling. The cell is a periodic bicrystal of 80 atoms, with two equivalent boundaries about 13 Å apart. r²SCAN relaxed its atoms (to 0.01 eV/Å, from a shaken start in place of the program's test for saddles) and its third vector, with the other two held at r²SCAN's bulk lattice. The boundary's energy is the bicrystal's excess over the perfect crystal, on the same k-points in the plane. The work of separation is the energy to part one boundary into two faces in 2 times its repeat, so it has no plastic work and no larger reconstruction. The faces are as the cut leaves them, and may keep part of the boundary. They may also be rough, or rebuild within that repeat as they relax. r²SCAN relaxed the faces on a coarser mesh, and their energy is on one as fine as the bicrystal's. Wherever its k-points in the plane aren't the bicrystal's, the work counts from a further single point of the bicrystal on them. The values in PBEsol and RPBE are single points on r²SCAN's structures, scaled evenly to each method's own bulk volume. The bicrystal's mesh has 96 k-points, a Gaussian smearing of 0.15 eV is extrapolated to none, and the smooth cutoff's middle is 450 eV in r²SCAN, 450 eV in PBEsol and 450 eV in RPBE. The search for lower electronic states was on for these energies.", "search": "Potentials only proposed the structures. 1,693 trials, many with annealing, varied the grains' slide and the boundary's number of atoms, in repeats of up to 2 coincidence cells, at the crystal's own composition. Most ran on the learned potential NEP89, and the learned potential PET-MAD ranked the best. The first two searches, which were independent, ended on the same energy. r²SCAN relaxed 4 candidates, and this is the lowest that ended soundly, or the simplest within 0.003 J/m² plus 0.7% of it. The cut is the weaker in r²SCAN of the two weakest that the potential found in 676 trials, in the boundary's own repeat and a larger one. It tried flat and wavy cuts, and others from annealing which side each atom goes to, on a fitted count of broken bonds.", "lab_check": "Our energies of conducting compounds' boundaries have no lab check, as we found no usable measurement.", "our_tests": "These are of samples from all our crystals. Of 62 boundaries searched again, about three times as long and from other seeds, 4 fell by 3 to 5% in energy and no other by over 1%. In 30, grains 1.7 times as thick changed the energy by 1.3% on average (at most 6.5%), and the excess volume by 0.03 Å (10% of its mean). Relaxing 13 again, with no symmetry and the program's own tolerances and test for saddles, left 12 within 0.5%, while one grain of the other transformed. On six, VASP's r²SCAN was within 3% of our DFT code's in the work of separation, and in the energy within 4%, or 0.003 J/m² for a twin of 0.02.", "doubts": ["Its work of separation is an upper bound, as a larger repeat or a further search may find a weaker cut.", "Some of these results are doubtful; see the notes after them."], "geometry": {"relation": "The upper grain is the lower one turned by 180° about the boundary's normal.", "disorientation_deg": 16.1, "lower_grain's_directions": {"x": "[1-10]", "y": "[1 1 -10]"}, "r²SCAN_lattice_constants_A": [4.462, 4.462, 4.462], "in_series": ["symmetric tilt about [1-10], at 163.9° (the tilt angle, which is 0° on (001))"]}, "boundary_energy_J_m2": {"r²SCAN": 1.937, "PBEsol": 1.95, "RPBE": 1.765}, "work_of_separation_J_m2": {"r²SCAN": 3.83, "PBEsol": 4.18, "RPBE": 3.1}, "agreement": "The methods agree on the sign of the boundary's energy, and span 10% of r²SCAN's value. The methods agree on the sign of the work of separation, and span 28% of r²SCAN's value.", "r²SCAN_plain_faces": {"about": "r²SCAN relaxed the perfect crystal's slab, 14 Å thick or more and in its smallest repeat, at the flat cut on this plane that the potential found weakest. Where the grains' planes differ, it's the mean of their two slabs. They weren't rebuilt, and here lie well above the faces that the boundary's own cut leaves. The work to those faces is the work of that cleaving less the boundary's energy.", "work_of_cleaving_the_perfect_crystal_J_m2": 7.12, "work_of_separation_to_those_faces_J_m2": 5.19}, "r²SCAN_form": {"about": "A bond joins unlike atoms within 2.79 Å, so any between like atoms go uncounted. An atom is disturbed if its nearest shells, of twelve or more atoms, lie, as a root mean square, over a tenth of the shortest bond from their places in either grain. A hole's radius is the distance from its middle to the nearest nucleus. Counts are for one boundary.", "excess_volume_A3_per_A2": 0.23, "repeat_in_coincidence_cells": 1, "repeat's_area_A2": 35.5, "the_boundary's_plane_is": "no mirror or glide plane", "disturbed_atoms_per_nm2": 42.2, "net_bonds_missing_per_nm2": 11.3, "bonds_cut_in_separation_per_nm2": 26.7, "shortest_distances_A": {"bicrystal": {"C–C": 1.41, "C–Ta": 2.09, "Ta–Ta": 2.76}, "bulk": {"C–C": 3.16, "C–Ta": 2.23, "Ta–Ta": 3.16}}, "roomiest_hole's_radius_A": {"bicrystal": 2.12, "bulk": 1.93}}, "r²SCAN_sites": {"about": "The 12 most disturbed of the boundary's unlike sites, and then the bulk's.", "columns": ["element", "height_over_the_boundary_A", "in_each_repeat", "bonds", "shortest_bond_A", "mean_bond_A", "voronoi_volume_A3", "bader_charge_e"], "rows": [["C", -0.17, 1, 4, 2.09, 2.33, 11.7, -1.16], ["C", 1.1, 1, 4, 2.23, 2.24, 10.7, -1.25], ["Ta", -1.1, 1, 4, 2.09, 2.11, 12.7, 1.45], ["Ta", 1.64, 1, 5, 2.12, 2.23, 13.4, 1.51], ["C", -1.18, 1, 6, 2.17, 2.19, 10.5, -2.02], ["C", 1.87, 1, 6, 2.18, 2.21, 10.8, -2.02], ["Ta", 0.38, 1, 6, 2.24, 2.31, 12.2, 2.05], ["Ta", -1.91, 1, 6, 2.2, 2.3, 12.0, 1.83], ["Ta", 0.36, 1, 5, 2.19, 2.21, 12.3, 1.62], ["C", -2.45, 1, 6, 2.09, 2.18, 10.4, -1.97], ["Ta", 2.66, 1, 6, 2.19, 2.23, 11.0, 1.97], ["C", 3.05, 1, 6, 2.12, 2.2, 10.7, -1.99], ["Ta", "bulk", null, 6, 2.23, 2.23, 11.1, 2.01], ["C", "bulk", null, 6, 2.23, 2.23, 11.1, -2.01]]}, "r²SCAN_other_forms": [{"repeat_in_coincidence_cells": 1, "boundary_energy_J_m2": 1.996, "excess_volume_A3_per_A2": 0.16}, {"repeat_in_coincidence_cells": 1, "boundary_energy_J_m2": 2.104, "excess_volume_A3_per_A2": 0.2}], "r²SCAN_structure": {"about": "The relaxed bicrystal, in Cartesian Å. One boundary lies at z = 12.73, and the other at about 0.", "cell": [[3.155, 0.0, 0.0], [1.578, 11.266, 0.0], [0.0, 0.0, 25.454]], "atoms": ["Ta 1.58 1.47 0.36", "C 3.16 10.50 0.38", "Ta 3.16 8.26 0.38", "C 3.16 6.11 1.10", "Ta 3.16 3.95 1.64", "C 3.16 1.68 1.87", "Ta 1.58 10.69 1.97", "C 1.58 8.52 2.16", "Ta 1.58 6.38 2.66", "C 1.58 4.11 3.05", "Ta 1.58 1.88 3.35", "C 3.16 10.94 3.58", "Ta 3.16 8.74 3.83", "C 3.16 6.55 4.18", "Ta 3.16 4.35 4.59", "C 3.16 2.13 4.93", "Ta 1.58 11.17 5.18", "C 1.58 8.96 5.38", "Ta 1.58 6.76 5.72", "C 1.58 4.55 6.17", "Ta 1.58 2.33 6.47", "C 1.58 0.15 6.73", "Ta 3.16 9.21 6.95", "C 3.16 6.96 7.26", "Ta 3.16 4.73 7.76", "C 3.16 2.57 8.11", "Ta 3.16 0.39 8.27", "C 1.58 9.41 8.49", "Ta 1.58 7.18 8.79", "C 1.58 4.97 9.30", "Ta 1.58 2.80 9.78", "C 1.58 0.59 9.89", "Ta 3.16 9.67 10.03", "C 3.16 7.40 10.28", "Ta 3.16 5.18 10.82", "C 3.16 3.01 11.46", "Ta 3.16 0.73 11.52", "C 1.58 9.81 11.55", "Ta 1.58 7.64 11.63", "C 1.58 5.77 12.55", "Ta 3.16 9.80 13.09", "C 1.58 0.77 13.11", "Ta 1.58 3.01 13.11", "C 1.58 5.15 13.82", "Ta 1.58 7.32 14.37", "C 1.58 9.58 14.59", "Ta 3.16 0.57 14.70", "C 3.16 2.75 14.89", "Ta 3.16 4.88 15.39", "C 3.16 7.15 15.78", "Ta 3.16 9.38 16.08", "C 1.58 0.33 16.30", "Ta 1.58 2.52 16.56", "C 1.58 4.71 16.91", "Ta 1.58 6.92 17.31", "C 1.58 9.14 17.66", "Ta 3.16 0.10 17.91", "C 3.16 2.31 18.11", "Ta 3.16 4.50 18.45", "C 3.16 6.72 18.89", "Ta 3.16 8.93 19.20", "C 3.16 11.12 19.45", "Ta 1.58 2.05 19.68", "C 1.58 4.30 19.99", "Ta 1.58 6.54 20.49", "C 1.58 8.70 20.83", "Ta 1.58 10.88 21.00", "C 3.16 1.86 21.21", "Ta 3.16 4.08 21.52", "C 3.16 6.29 22.02", "Ta 3.16 8.47 22.50", "C 3.16 10.68 22.62", "Ta 1.58 1.60 22.75", "C 1.58 3.86 23.00", "Ta 1.58 6.09 23.55", "C 1.58 8.26 24.19", "Ta 1.58 10.54 24.24", "C 3.16 1.46 24.28", "Ta 3.16 3.62 24.35", "C 3.16 5.49 25.28"]}, "notes_on_the_results": {"doubts": ["With all its atoms free, an earlier cleaved cell's thin grains or its second boundary changed. So the half of this one around that boundary was held, which can leave the work a few per cent high.", "On the final mesh the cleaved cell has a force of 0.8 eV/Å left, counting its held atoms.", "In r²SCAN and RPBE the cleaved cell is spin-polarised."]}, "run_times": ["search for the boundary's low forms, on the learned potential NEP89 (in LAMMPS) and the learned potential PET-MAD, 2 runs: 869 to 875 s each on 16 vCPUs (AMD EPYC, Intel Xeon).", "r²SCAN relaxation of the bulk, in our DFT code (2 atoms): 16 s on 16 vCPUs (AMD EPYC).", "r²SCAN relaxation of one form of the boundary, with single points of it and of the perfect crystal, in our DFT code, 3 runs (76 to 80 atoms): 325 to 602 s each on 16 vCPUs (AMD EPYC, Intel Xeon).", "r²SCAN relaxation of one form of the boundary, with single points of it and of the perfect crystal, in our DFT code (160 atoms): 749 s on 32 vCPUs (AMD EPYC).", "r²SCAN single points of the bicrystal and the perfect crystal, in our DFT code (80 atoms): 3,112 s on 16 vCPUs (Intel Xeon).", "search for the weakest cut, on the learned potential PET-MAD, 4 runs (80 to 160 atoms): 93 to 516 s each on 16 vCPUs (AMD EPYC).", "r²SCAN relaxation and single point of the cleaved cell, in our DFT code, 7 runs (46 to 160 atoms): 53 to 371 s each on one H100.", "search for the weakest cut, by annealing on broken bonds and then on the learned potential PET-MAD, 4 runs (80 to 160 atoms): 199 to 773 s each on 16 vCPUs (AMD EPYC, Intel Xeon).", "r²SCAN single point of the bicrystal, on the k-points of its wider cleaved cell, in our DFT code (80 atoms): 68 s on one H100.", "PBEsol relaxation of the bulk, in our DFT code (2 atoms): 16 s on 16 vCPUs (AMD EPYC).", "PBEsol single points of the bicrystal and the perfect crystal, in our DFT code (80 atoms): 35 s on one H100.", "PBEsol single point of the cleaved cell, in our DFT code (160 atoms): 71 s on one H100.", "PBEsol single point of the bicrystal, on the k-points of its wider cleaved cell, in our DFT code (80 atoms): 40 s on one H100.", "RPBE relaxation of the bulk, in our DFT code (2 atoms): 18 s on 16 vCPUs (AMD EPYC).", "RPBE single points of the bicrystal and the perfect crystal, in our DFT code (80 atoms): 35 s on one H100.", "RPBE single point of the cleaved cell, in our DFT code (160 atoms): 84 s on one H100.", "RPBE single point of the bicrystal, on the k-points of its wider cleaved cell, in our DFT code (80 atoms): 27 s on one H100.", "r²SCAN single points of the bicrystal and the perfect crystal, in our DFT code, 2 runs (76 to 80 atoms): 54 to 63 s each on one H100.", "search for the perfect crystal's weakest flat cut, on the learned potential PET-MAD (46 atoms): 33 s on 8 vCPUs (Intel Xeon)."]}